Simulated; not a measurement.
{"series": "Grain boundaries in RuAl (CsCl type): the misorientation of the (114) twin, on other planes through [1-10]", "what_changes": "the plane's inclination to (114)", "about": "These values are gathered from the members' own records, and the series may have further members that aren't given here. A pair of members is compared in the methods that have both. The methods disagree on it if two put it in opposite orders, each by more than any stated margin, and it's otherwise too close to tell if one is within that margin. Signs are counted likewise. A percentage is null where the mean size is within the margin. Agreement between methods doesn't show that they're right.", "quantities": [{"quantity": "the boundary's energy, in J/m²", "methods_and_checks": ["DFT at 0 K in the DFT code, on the lowest form that a search with potentials found, but for any that was set aside. r²SCAN relaxed it, and PBEsol and RPBE are single points, scaled to their own bulk volumes. The boundary has the crystal's own composition. The parted faces keep the boundary's repeat, with no larger reconstruction, and may keep part of the boundary. A larger repeat or a further search may find a weaker cut. Our energies of conducting compounds' boundaries have no lab check, as we found no usable measurement."], "members": [{"member": "0°, Σ9 (114)[1-10] symmetric tilt boundary", "r²SCAN": 1.645, "PBEsol": 1.648, "RPBE": 1.459}, {"member": "35.3°, Σ9 (111)/(-1-15)[1-10] asymmetric tilt boundary", "r²SCAN": 1.789, "PBEsol": 1.824, "RPBE": 1.614}, {"member": "54.7°, Σ9 (552)/(-1-12)[1-10] asymmetric tilt boundary", "r²SCAN": 1.738, "PBEsol": 1.758, "RPBE": 1.567}, {"member": "90.0°, Σ9 (221)[1-10] symmetric tilt boundary", "r²SCAN": 1.582, "PBEsol": 1.556, "RPBE": 1.392}], "agreement": {"margin": 0.02, "all methods": {"on_each_member's_sign": {"agree": 4, "disagree": 0}, "on_each_pair's_order": {"agree": 6, "disagree": 0}}, "PBEsol against r²SCAN": {"on_each_member's_sign": {"agree": 4, "disagree": 0}, "on_each_pair's_order": {"agree": 6, "disagree": 0}, "mean_difference": 0.008, "mean_absolute_difference_as_percent_of_the_mean_size": 1.2, "mean_absolute_difference_in_changes_between_members_as_percent_of_their_mean_size": 28.0}, "RPBE against r²SCAN": {"on_each_member's_sign": {"agree": 4, "disagree": 0}, "on_each_pair's_order": {"agree": 6, "disagree": 0}, "mean_difference": -0.18, "mean_absolute_difference_as_percent_of_the_mean_size": 10.7, "mean_absolute_difference_in_changes_between_members_as_percent_of_their_mean_size": 9.5}}}, {"quantity": "the work of separation, in J/m²", "methods_and_checks": ["DFT at 0 K in the DFT code, on the lowest form that a search with potentials found, but for any that was set aside. r²SCAN relaxed it, and PBEsol and RPBE are single points, scaled to their own bulk volumes. The boundary has the crystal's own composition. The parted faces keep the boundary's repeat, with no larger reconstruction, and may keep part of the boundary. A larger repeat or a further search may find a weaker cut. Our energies of conducting compounds' boundaries have no lab check, as we found no usable measurement."], "members": [{"member": "0°, Σ9 (114)[1-10] symmetric tilt boundary", "r²SCAN": 3.5, "PBEsol": 3.76, "RPBE": 3.06}, {"member": "35.3°, Σ9 (111)/(-1-15)[1-10] asymmetric tilt boundary", "r²SCAN": 3.76, "PBEsol": 4.03, "RPBE": 3.21}, {"member": "54.7°, Σ9 (552)/(-1-12)[1-10] asymmetric tilt boundary", "r²SCAN": 3.8, "PBEsol": 4.05, "RPBE": 3.22}, {"member": "90.0°, Σ9 (221)[1-10] symmetric tilt boundary", "r²SCAN": 3.98, "PBEsol": 4.38, "RPBE": 3.46}], "agreement": {"margin": 0.04, "all methods": {"on_each_member's_sign": {"agree": 4, "disagree": 0}, "on_each_pair's_order": {"agree": 5, "disagree": 0, "too_close_to_tell": 1}}, "PBEsol against r²SCAN": {"on_each_member's_sign": {"agree": 4, "disagree": 0}, "on_each_pair's_order": {"agree": 5, "disagree": 0, "too_close_to_tell": 1}, "mean_difference": 0.295, "mean_absolute_difference_as_percent_of_the_mean_size": 7.8, "mean_absolute_difference_in_changes_between_members_as_percent_of_their_mean_size": 31.1}, "RPBE against r²SCAN": {"on_each_member's_sign": {"agree": 4, "disagree": 0}, "on_each_pair's_order": {"agree": 5, "disagree": 0, "too_close_to_tell": 1}, "mean_difference": -0.522, "mean_absolute_difference_as_percent_of_the_mean_size": 13.9, "mean_absolute_difference_in_changes_between_members_as_percent_of_their_mean_size": 30.4}}}, {"quantity": "the excess volume, in Å³/Å²", "methods_and_checks": ["DFT at 0 K in the DFT code, on the lowest form that a search with potentials found, but for any that was set aside. r²SCAN relaxed it, and PBEsol and RPBE are single points, scaled to their own bulk volumes. The boundary has the crystal's own composition. The parted faces keep the boundary's repeat, with no larger reconstruction, and may keep part of the boundary. A larger repeat or a further search may find a weaker cut. Our energies of conducting compounds' boundaries have no lab check, as we found no usable measurement."], "members": [{"member": "0°, Σ9 (114)[1-10] symmetric tilt boundary", "r²SCAN": 0.26}, {"member": "35.3°, Σ9 (111)/(-1-15)[1-10] asymmetric tilt boundary", "r²SCAN": 0.25}, {"member": "54.7°, Σ9 (552)/(-1-12)[1-10] asymmetric tilt boundary", "r²SCAN": 0.34}, {"member": "90.0°, Σ9 (221)[1-10] symmetric tilt boundary", "r²SCAN": 0.28}]}]}